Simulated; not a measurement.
{"series": "Paramagnetic pairs with Sn on a site of C in diamond, at the charge 0", "what_changes": "its partner (a small v is a vacancy)", "about": "These values are gathered from the members' own records, and the series may have further members that aren't given here. A pair of members is compared in the methods that have both. The methods disagree on it if two put it in opposite orders, each by more than any stated margin, and it's otherwise too close to tell if one is within that margin. Signs are counted likewise. A percentage is null where the mean size is within the margin. Agreement between methods doesn't show that they're right.", "quantities": [{"quantity": "the principal hyperfine coupling of ¹³C, for the shell and along the axis where it's largest in HSE06, in MHz", "methods_and_checks": ["These are calculated by DFT in VASP, in HSE06, a dielectric-dependent PBE0, r²SCAN and PBEsol, all at HSE06's static structure, with no spin–orbit coupling. Even in the hybrids, a small isotropic part can be off by tens of per cent or more for that reason, as each record's tests on radicals show. Each cell has one k-point. For the same spin density a coupling goes as 1/S. Against measured couplings, HSE06's median error in size was 7% for nuclei other than transition-metal guests' own, which passed our check, and 39% for those, which missed it: d³ and d⁵ ions were too small, and the d⁷ and d⁸ ions of Co, Ni and Cu too large."], "members": [{"member": "Al_C, S = 1/2", "HSE06": 222.0, "DD-PBE0": 210.0, "r²SCAN": 242.0, "PBEsol": 177.0}, {"member": "B_C, S = 1/2", "HSE06": 47.6, "DD-PBE0": 46.6, "r²SCAN": 51.2, "PBEsol": 43.3}, {"member": "N_C, S = 1/2", "HSE06": 308.0, "DD-PBE0": 292.0, "r²SCAN": 349.0, "PBEsol": 241.0}, {"member": "v_C, S = 1", "HSE06": 69.7, "DD-PBE0": 65.9, "r²SCAN": 71.1, "PBEsol": 55.4}], "agreement": {"margin": 1.0, "all methods": {"on_each_member's_sign": {"agree": 4, "disagree": 0}, "on_each_pair's_order": {"agree": 6, "disagree": 0}}, "DD-PBE0 against HSE06": {"on_each_member's_sign": {"agree": 4, "disagree": 0}, "on_each_pair's_order": {"agree": 6, "disagree": 0}, "mean_difference": -8.2, "mean_absolute_difference_as_percent_of_the_mean_size": 5.1, "mean_absolute_difference_in_changes_between_members_as_percent_of_their_mean_size": 5.7}, "r²SCAN against HSE06": {"on_each_member's_sign": {"agree": 4, "disagree": 0}, "on_each_pair's_order": {"agree": 6, "disagree": 0}, "mean_difference": 16.5, "mean_absolute_difference_as_percent_of_the_mean_size": 10.2, "mean_absolute_difference_in_changes_between_members_as_percent_of_their_mean_size": 14.5}, "PBEsol against HSE06": {"on_each_member's_sign": {"agree": 4, "disagree": 0}, "on_each_pair's_order": {"agree": 6, "disagree": 0}, "mean_difference": -32.7, "mean_absolute_difference_as_percent_of_the_mean_size": 20.2, "mean_absolute_difference_in_changes_between_members_as_percent_of_their_mean_size": 23.4}}}]}